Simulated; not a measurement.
{"series": "A film of wurtzite AlN (0001), 8 cation planes thick, at the polar bulk's lattice, between WSi₂(110) electrodes, polarised upwards, with one N moved from the film's outermost layer into the electrode", "what_changes": "the defect's depth, from the bottom", "about": "These values are gathered from the members' own records, and the series may have further members that aren't given here. A pair of members is compared in the methods that have both. The methods disagree on it if two put it in opposite orders, each by more than any stated margin, and it's otherwise too close to tell if one is within that margin. Signs are counted likewise. A percentage is null where the mean size is within the margin. Agreement between methods doesn't show that they're right.", "quantities": [{"quantity": "the energy to make the defect, in eV", "methods_and_checks": ["Each is a shorted, periodic stack at 0 K, relaxed in r²SCAN+rVV10 in VASP from one domain, with interfaces that the learned potential PET-MAD proposed. The other methods are single points on that structure. The electrodes are strained onto the film, by amounts and in cells that can differ between members. An alloy is one ordered arrangement. A stack with an electrode of pure Fe, Co or Ni has collinear spin, and any other has no spin, even if it's magnetic. A defect can trade electrons with the electrodes, and a charged one is then a sheet of charge, which can cost more than a dilute one would. These energies have no measured values to be checked against. Faces of nearly the same energy can have very different barriers, and the search can miss a lower one. Between HfO₂, Hf₀.₅Zr₀.₅O₂ and ZrO₂ on one electrode, beyond the usual shift between those films, 30% of the barriers differed by over 0.25 eV (14% of their mean), and the worst by 2.5 eV, which can reverse the change on switching. So such a difference may come from the face that was found, and not from the film or electrode."], "members": [{"member": "at the bottom face", "note": "There is one in 75 Å², and the emptied site is -0.8 Å above the bottom cation plane and the atom is -3.7 Å above the bottom cation plane. It has doubts on a distorted electrode.", "r²SCAN+rVV10": 3.17, "PBEsol": 2.84, "LDA": 2.9, "RPBE": 2.82}, {"member": "at the top face", "note": "There is one in 75 Å², and the emptied site is 16.8 Å above the bottom cation plane and the atom is 20.8 Å above the bottom cation plane. It has doubts on a distorted electrode.", "r²SCAN+rVV10": 4.65, "PBEsol": 4.08, "LDA": 4.07, "RPBE": 4.3}], "agreement": {"margin": 0.05, "all methods": {"on_each_member's_sign": {"agree": 2, "disagree": 0}, "on_each_pair's_order": {"agree": 1, "disagree": 0}}, "PBEsol against r²SCAN+rVV10": {"on_each_member's_sign": {"agree": 2, "disagree": 0}, "on_each_pair's_order": {"agree": 1, "disagree": 0}, "mean_difference": -0.45, "mean_absolute_difference_as_percent_of_the_mean_size": 11.5, "mean_absolute_difference_in_changes_between_members_as_percent_of_their_mean_size": 16.2}, "LDA against r²SCAN+rVV10": {"on_each_member's_sign": {"agree": 2, "disagree": 0}, "on_each_pair's_order": {"agree": 1, "disagree": 0}, "mean_difference": -0.425, "mean_absolute_difference_as_percent_of_the_mean_size": 10.9, "mean_absolute_difference_in_changes_between_members_as_percent_of_their_mean_size": 20.9}, "RPBE against r²SCAN+rVV10": {"on_each_member's_sign": {"agree": 2, "disagree": 0}, "on_each_pair's_order": {"agree": 1, "disagree": 0}, "mean_difference": -0.35, "mean_absolute_difference_as_percent_of_the_mean_size": 9.0, "mean_absolute_difference_in_changes_between_members_as_percent_of_their_mean_size": 0.0}}}]}